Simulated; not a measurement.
{"property": "nucleation of a metal on a surface: a small cluster, flat against heaped", "metal": "Ni", "atoms": 3, "substrate": "a free monolayer of MoS₂, with one top S in 16 missing", "series": ["Ni clusters on a free monolayer of MoS₂, with one top S in 16 missing, by the number of atoms", "Clusters of 3 atoms on a free monolayer of MoS₂, with one top S in 16 missing, by the metal", "Clusters of 3 Ni atoms, by the substrate"], "slab": "The sheet has the bulk crystal's lattice, and one atom is held so that it can't drift. Its cell has 47 atoms.", "method": "Plane-wave PAW DFT, with a dipole correction, a 2×2 k-mesh and 0.03 eV of Gaussian smearing, from which the energies are extrapolated to none. r²SCAN+rVV10 (cutoff 510 eV) chose the structures. PBEsol (420 eV) and rev-vdW-DF2 (420 eV) relaxed those again wherever they give a value, with no wider search. All are on r²SCAN+rVV10's lattice. In the DFT code each final energy had a search for lower electronic states with collinear spins, which doesn't try every magnetic order. There is no spin–orbit, zero-point or thermal term, and no vibrations were calculated. The free atom is in each method's lowest state, which needn't be the real atom's.", "search": "The learned potentials PET-MAD-S v1.6.0 and PET-OMat-S v1.0.0 (with D3) and a third one relaxed 370 random, grown and altered starts, and any that split or came within 4.3 Å of its periodic image was dropped. r²SCAN+rVV10 at 450 eV on a 1×1 k-mesh shifted off Γ began to relax 17 of their low structures, and went on with 5, of which 3 had the full settings. A potential also chose some of the relaxations' steps, but every structure here ends on DFT's own forces (at most 0.06 eV/Å, or 0.08 in the other relaxed methods).", "definitions": "A cluster is heaped if an atom sits on top of others, or stands over 1.2 Å above one and clearly further from the slab, so an upright one counts. Any other is called flat, and can be tilted, puckered or even three-dimensional. Either may be a saddle. One under which a bond of the slab has parted counts apart, as reacted. Reactions, alloying and defects weren't searched for. But for their difference, the energies are of the lower of flat and heaped, and a positive binding is a gain.", "known_errors": "This method missed our own marks against measurements. In r²SCAN+rVV10, dimers' binding on metals had a median error of 47% (0.09 eV; always guessing the measured median gives 34%), too strong in 6 of 14, with the right sign in 10 of 11 changes over 0.1 eV. Lone atoms' binding, nearly all on metals, had a median error of 26% (0.53 eV; always guessing the measured median gives 15%), too strong in 21 of 26, with the right sign in 48 of 62 changes over 0.1 eV. Whether the flat cluster of six is the lower gave the observed wetting in 50 of 59 pairs, and wrongly said 'wets' in 9 and 'does not wet' in 0, while guessing that metals alone are wetted gets 50. No nitride, silica or passivated face was among these. A search of twice the effort from another seed, on 25 random pairs of this sort, ended over 0.1 eV lower for 8 of 129 structures and as much higher for 1 (by at most 1.2 eV, or 11% of that one's binding against free atoms). It found 6 forms that the first hadn't, and missed 3. With a denser mesh (and a metal one layer thicker) or a wider sheet, the binding per atom of 12 clusters of four against free atoms moved by at most 0.09 eV (2%). Heaped less flat moved by at most 0.11 eV (10% of its mean size), but for one case whose new search missed the lowest heap, by 2.0 eV.", "doubts": ["The lone adatom sits in the cell's one vacancy, so a binding against lone adatoms or smaller clusters sets one cluster on one vacancy against parts that each have their own. It's far weaker than the binding of an atom that arrives over the perfect sheet, and a negative value doesn't mean that the atoms repel.", "Some of these results are doubtful; see the notes after them."], "energies_eV": {"heaped less flat, for the whole cluster (positive if flat is lower)": {"r²SCAN+rVV10": 1.34, "PBEsol": 2.12, "rev-vdW-DF2": 1.46}, "binding per atom, against lone adatoms": {"r²SCAN+rVV10": -0.37, "PBEsol": -0.21, "rev-vdW-DF2": -0.42}, "binding of the last atom, against a lone adatom": {"r²SCAN+rVV10": -0.05, "PBEsol": 0.14, "rev-vdW-DF2": -0.13}, "energy per atom over the bulk metal": {"r²SCAN+rVV10": 1.02, "PBEsol": 0.8, "rev-vdW-DF2": 0.89}, "binding per atom, against free atoms": {"r²SCAN+rVV10": 3.83, "PBEsol": 4.66, "rev-vdW-DF2": 3.99}}, "agreement_on_the_sign": {"heaped less flat, for the whole cluster (positive if flat is lower)": "all 3 methods agree", "binding per atom, against lone adatoms": "all 3 methods agree"}, "structures_in_r²SCAN+rVV10": {"surface_cell_ang": [[12.69, 0.0], [-6.35, 10.99]], "flat": {"shape": "planar", "raised_atoms": 0, "distances_between_neighbours_ang": [2.35, 2.35, 2.35], "each_atom's_nearest_in_the_slab_ang": ["S 2.17, S 2.17", "S 2.17, S 2.17", "S 2.17, S 2.17"], "heights_over_the_clean_slab's_highest_atom_but_H_ang": [0.33, 0.33, 0.33], "largest_move_of_a_slab_atom_but_H_ang": 0.19, "bader_charge_e": 0.27, "atoms'_Hirshfeld_moments_muB": [0.0, 0.0, 0.0], "moment_of_the_cell_muB": 0.0, "highest_filled_and_lowest_empty_level_on_the_mesh_from_the_vacuum_eV": [-4.94, -4.55], "binding_within_the_cluster_lifted_off_and_frozen_eV": 4.29, "binding_of_that_frozen_cluster_to_the_slab_eV": 7.19, "distance_to_its_periodic_image_ang": 10.3, "atoms_from_its_middle_ang": ["Ni 0.00 1.36 0.00", "Ni -1.17 -0.68 0.00", "Ni 1.17 -0.68 0.00"], "nearest_slab_atoms_ang": ["S 1.62 2.76 -0.31", "S 3.21 0.02 -0.31", "S 1.58 -2.79 -0.31", "S -1.62 2.77 -0.31", "S -1.58 -2.79 -0.31", "S -3.21 0.02 -0.31", "Mo 1.66 0.96 -1.93", "Mo 0.00 -1.92 -1.93", "Mo -1.66 0.96 -1.93", "Mo 3.17 -1.83 -1.88", "Mo -3.17 -1.83 -1.88", "Mo 0.00 3.66 -1.88"]}, "heaped": {"shape": "planar", "raised_atoms": 1, "distances_between_neighbours_ang": [2.2, 2.29, 2.29], "each_atom's_nearest_in_the_slab_ang": ["Mo 2.53, Mo 2.53, Mo 2.74, S 2.81, S 2.82", "S 3.95", "S 2.16, S 2.16"], "heights_over_the_clean_slab's_highest_atom_but_H_ang": [0.22, 2.48, 1.13], "largest_move_of_a_slab_atom_but_H_ang": 0.12, "bader_charge_e": 0.21, "atoms'_Hirshfeld_moments_muB": [0.5, 1.3, 0.5], "moment_of_the_cell_muB": 2.0, "highest_filled_and_lowest_empty_level_on_the_mesh_from_the_vacuum_eV": [-5.1, -4.37], "binding_within_the_cluster_lifted_off_and_frozen_eV": 4.5, "binding_of_that_frozen_cluster_to_the_slab_eV": 5.64, "distance_to_its_periodic_image_ang": 11.0, "atoms_from_its_middle_ang": ["Ni 0.72 -0.39 -1.06", "Ni 0.38 -0.26 1.20", "Ni -1.10 0.65 -0.14"], "nearest_slab_atoms_ang": ["S -2.73 -0.25 -1.24", "S -1.12 2.52 -1.24", "Mo 0.45 -2.06 -2.93", "Mo 2.03 0.68 -2.93", "Mo -1.09 0.65 -2.82", "S 1.98 -2.89 -1.31", "S 3.52 -0.23 -1.31", "S -1.10 -2.93 -1.32", "S 2.01 2.46 -1.32"]}}, "lone_adatom": {"binding_against_the_free_atom_eV": {"r²SCAN+rVV10": 4.2, "PBEsol": 4.87, "rev-vdW-DF2": 4.41}, "in_r²SCAN+rVV10": {"each_atom's_nearest_in_the_slab_ang": ["Mo 2.48, Mo 2.48, Mo 2.48"], "heights_over_the_clean_slab's_highest_atom_but_H_ang": [0.05], "largest_move_of_a_slab_atom_but_H_ang": 0.07, "bader_charge_e": 0.01, "atoms'_Hirshfeld_moments_muB": [0.0], "moment_of_the_cell_muB": 0.0, "highest_filled_and_lowest_empty_level_on_the_mesh_from_the_vacuum_eV": [-5.84, -4.51]}}, "free_atom's_unpaired_electrons": {"r²SCAN+rVV10": 2.0, "PBEsol": 2.0, "rev-vdW-DF2": 2.0, "HSE06+D3(BJ)": 2.0}, "bulk_metal_cohesive_energy_eV": {"r²SCAN+rVV10": 4.85, "PBEsol": 5.46, "rev-vdW-DF2": 4.88}, "clean_slab_in_r²SCAN+rVV10": {"band_edges_from_the_vacuum_on_a_3x3_mesh_through_Gamma_eV": [-6.02, -4.85]}, "other_runs": "Those of the lone adatom, the clean slab and the other references are in this pair's record of two atoms, and each smaller cluster's in its own.", "notes_on_the_results": {"doubts": ["The program questioned the state or energy of the free atom in rev-vdW-DF2 (unfinished_search)."]}, "run_times": ["relaxations with a learned potential, and not DFT, 4 runs (50 atoms): 1 to 15 s each on one shared H100.", "search for a cluster's structures on the learned potential PET-MAD-S v1.6.0 (50 atoms): 212 s on 8 vCPUs (Intel Xeon).", "search for a cluster's structures on the learned potential PET-OMat-S v1.0.0 (50 atoms): 199 s on 8 vCPUs (AMD EPYC).", "r²SCAN+rVV10 points of a first look at a cluster, in the DFT code, 9 runs (50 atoms): 65 to 437 s each on 8 vCPUs (AMD EPYC, AMD EPYC 9755, Intel Xeon).", "r²SCAN+rVV10 points of a first look at a cluster (first steps chosen on PET-MAD-S v1.6.0, corrected to them), in the DFT code, 3 runs (50 atoms): 90 to 257 s each on 8 vCPUs (AMD EPYC 9755, Intel Xeon).", "r²SCAN+rVV10 points of a first look at a cluster (first steps chosen on PET-OMat-S v1.0.0, corrected to them), in the DFT code, 5 runs (50 atoms): 111 to 447 s each on 8 vCPUs (AMD EPYC, AMD EPYC 9755, Intel Xeon).", "r²SCAN+rVV10 points that relax a cluster, in the DFT code (50 atoms): 66 s on 8 vCPUs (AMD EPYC 9755).", "r²SCAN+rVV10 points that relax a cluster (first steps chosen on PET-OMat-S v1.0.0, corrected to them), in the DFT code, 4 runs (50 atoms): 75 to 867 s each on 8 vCPUs (AMD EPYC, AMD EPYC 9755, Intel Xeon).", "r²SCAN+rVV10 points that relax a cluster, with the search for lower states, in the DFT code, 2 runs (50 atoms): 518 to 1,556 s each on 16 vCPUs (AMD EPYC, Intel Xeon).", "r²SCAN+rVV10 points that relax a cluster, with the search for lower states (first steps chosen on PET-OMat-S v1.0.0, corrected to them), in the DFT code, 2 runs (50 atoms): 1,513 to 12,644 s each on 16 vCPUs (Intel Xeon).", "PBEsol points that relax a cluster, with the search for lower states, in the DFT code (50 atoms): 84 s on 16 vCPUs (AMD EPYC).", "rev-vdW-DF2 points that relax a cluster, with the search for lower states, in the DFT code (50 atoms): 203 s on 16 vCPUs (Intel Xeon).", "r²SCAN+rVV10 single points of a cluster lifted off its slab, with the search for lower states, in the DFT code, 2 runs (3 atoms): 795 to 1,012 s each on 8 vCPUs (Intel Xeon).", "PBEsol points that relax a cluster, with the search for lower states (first steps chosen on PET-OMat-S v1.0.0, corrected to them), in the DFT code (50 atoms): 474 s on 16 vCPUs (Intel Xeon).", "rev-vdW-DF2 points that relax a cluster, with the search for lower states (first steps chosen on PET-OMat-S v1.0.0, corrected to them), in the DFT code (50 atoms): 161 s on 16 vCPUs (AMD EPYC)."]}